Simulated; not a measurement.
{"series": "Adsorption of AlCl3 on bare HfO₂, beyond DFT", "what_changes": "its form and face", "about": "These values are gathered from the members' own records, and the series may have further members that aren't given here. A pair of members is compared in the methods that have both. The methods disagree on it if two put it in opposite orders, each by more than any stated margin, and it's otherwise too close to tell if one is within that margin. Signs are counted likewise. A percentage is null where the mean size is within the margin. Agreement between methods doesn't show that they're right.", "quantities": [{"quantity": "adsorption energy, in eV", "methods_and_checks": ["Plane-wave PAW DFT, with one adsorbate in a periodic slab's cell. A learned potential proposed the poses, r²SCAN+rVV10 relaxed the best, and the other functionals took its lowest structure, which they relaxed again on metals and left as it was elsewhere, so another form may be lower in them. Each value is for the lowest structure found in which the adsorbate stays whole, counted from the clean slab and the free adsorbate, and is negative for binding. A member that reacted in every start, or in effect in its lowest structure, is missing. Reactions weren't searched for and no barrier was calculated, so a member with no remark on a lower product may be only metastable too. Members can also differ in their cell, as each one's coverage shows, and unlike surfaces in their slab's thickness and in how fully they're ended. The methods beyond DFT are single points on r²SCAN+rVV10's structures. The RPA takes the whole slab and PBEsol's orbitals, and rSE adds renormalised single excitations. A CCSD(T)-corrected value is RPA+rSE's on the slab, or failing that r²SCAN+rVV10's, plus CCSD(T)'s difference from it on a capped cluster."], "members": [{"member": "bare monoclinic HfO₂(-111)", "note": "0.8 per nm²; Al bonded to the surface's O at 1.74 Å; counted from the monomer, though its vapour can be largely dimers; in r²SCAN+rVV10 its class is unchecked against measurements; in RPA+rSE its class is unchecked against measurements", "RPA+rSE": -3.49, "RPA": -3.37, "r²SCAN+rVV10": -3.6, "rev-vdW-DF2": -3.15, "RPBE-D3": -2.93, "HSE06-D3": -3.79, "ωB97M-V": -3.7}, {"member": "bare monoclinic HfO₂(001)", "note": "0.9 per nm²; Cl bonded to the surface's Hf at 2.54 Å; counted from a metastable form of the clean slab; counted from the monomer, though its vapour can be largely dimers; the search also met a lower product of a reaction, at -5.08 eV in r²SCAN+rVV10; in r²SCAN+rVV10 its class is unchecked against measurements; in RPA+rSE its class is unchecked against measurements", "RPA+rSE": -3.6, "RPA": -3.38, "r²SCAN+rVV10": -3.65, "rev-vdW-DF2": -3.08, "RPBE-D3": -2.55, "HSE06-D3": -3.84, "ωB97M-V": -3.74}], "agreement": {"margin": 0.05, "all methods": {"on_each_member's_sign": {"agree": 2, "disagree": 0}, "on_each_pair's_order": {"agree": 0, "disagree": 1}}, "RPA against RPA+rSE": {"on_each_member's_sign": {"agree": 2, "disagree": 0}, "on_each_pair's_order": {"agree": 0, "disagree": 0, "too_close_to_tell": 1}, "mean_difference": 0.17, "mean_absolute_difference_as_percent_of_the_mean_size": 4.8, "mean_absolute_difference_in_changes_between_members_as_percent_of_their_mean_size": 90.9}, "r²SCAN+rVV10 against RPA+rSE": {"on_each_member's_sign": {"agree": 2, "disagree": 0}, "on_each_pair's_order": {"agree": 0, "disagree": 0, "too_close_to_tell": 1}, "mean_difference": -0.08, "mean_absolute_difference_as_percent_of_the_mean_size": 2.3, "mean_absolute_difference_in_changes_between_members_as_percent_of_their_mean_size": 54.5}, "rev-vdW-DF2 against RPA+rSE": {"on_each_member's_sign": {"agree": 2, "disagree": 0}, "on_each_pair's_order": {"agree": 0, "disagree": 1}, "mean_difference": 0.43, "mean_absolute_difference_as_percent_of_the_mean_size": 12.1, "mean_absolute_difference_in_changes_between_members_as_percent_of_their_mean_size": 163.6}, "RPBE-D3 against RPA+rSE": {"on_each_member's_sign": {"agree": 2, "disagree": 0}, "on_each_pair's_order": {"agree": 0, "disagree": 1}, "mean_difference": 0.805, "mean_absolute_difference_as_percent_of_the_mean_size": 22.7, "mean_absolute_difference_in_changes_between_members_as_percent_of_their_mean_size": 445.5}, "HSE06-D3 against RPA+rSE": {"on_each_member's_sign": {"agree": 2, "disagree": 0}, "on_each_pair's_order": {"agree": 0, "disagree": 0, "too_close_to_tell": 1}, "mean_difference": -0.27, "mean_absolute_difference_as_percent_of_the_mean_size": 7.6, "mean_absolute_difference_in_changes_between_members_as_percent_of_their_mean_size": 54.5}, "ωB97M-V against RPA+rSE": {"on_each_member's_sign": {"agree": 2, "disagree": 0}, "on_each_pair's_order": {"agree": 0, "disagree": 0, "too_close_to_tell": 1}, "mean_difference": -0.175, "mean_absolute_difference_as_percent_of_the_mean_size": 4.9, "mean_absolute_difference_in_changes_between_members_as_percent_of_their_mean_size": 63.6}}}]}